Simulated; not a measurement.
{"formula": "Rb5GdCr4O16", "space_group": "P2/m", "property": "Bader charges", "method": {"name": "r²SCAN, with Bader's analysis of the density", "program": "our DFT code", "known_error": "In our tests on over 100 crystals, our DFT code's and VASP's mean charges of an element differed by 0.01 e in the median, and by about 0.3 e at most, in perchlorates, where our DFT code's match a calculation with all the electrons."}, "notes": ["Sites are numbered by element in the order of the structure's list, and are given only where an element's atoms differ by 0.05 e or more.", "A Bader charge is not an oxidation state: in a salt it's usually smaller, and in an alloy it also counts how the atoms share the space.", "Our own script averages the atoms' charges, and gives any maximum of the density on a bond between two like atoms of a non-metal or metalloid to those atoms.", "The remaining notes are on the crystal's structure and ground state.", "The gap in r²SCAN is typically 20 to 30% too narrow, by our tests.", "r²SCAN can choose the wrong magnetic order, or give one to a crystal that really has none."], "caution": "The crystal's structure or ground state is in some doubt; see the notes after the results.", "values": {"mean_charges_e": {"Rb": 0.89, "Gd": 2.27, "Cr": 2.18, "O": -0.97}, "charges_of_unlike_sites_e": {"O1": -0.91, "O2": -0.84, "O3": -0.9, "O4": -1.1, "O5": -1.06, "O6": -0.94}, "mean_basin_volumes_Å3": {"Rb": 24.1, "Gd": 15.5, "Cr": 7.1, "O": 16.6}}, "structure": {"cell": {"a": 8.018, "b": 5.869, "c": 9.696, "beta": 109.68}, "sites": [["Rb", "1a", 0, 0, 0], ["Rb", "2m", 0.4073, 0, 0.8032], ["Rb", "2n", 0.122, 0.5, 0.7079], ["Gd", "1h", 0.5, 0.5, 0.5], ["Cr", "2m", 0.2095, 0, 0.3989], ["Cr", "2n", 0.2999, 0.5, 0.1035], ["O", "2m", -0.0048, 0, 0.3257], ["O", "2m", 0.2945, 0, 0.272], ["O", "2n", 0.1274, 0.5, 0.1543], ["O", "2n", 0.4824, 0.5, 0.2568], ["O", "4o", 0.2802, 0.2353, 0.5002], ["O", "4o", 0.2981, 0.2762, 0.0034]], "relaxed_in": "r²SCAN", "starting_structure": "a guess, made by putting other elements into another crystal's structure, and relaxing or resizing it with learned potentials"}, "ground_state": {"method": "r²SCAN", "program": "our DFT code", "energy_above_hull_meV_per_atom": 0, "magnetic_order": "ferromagnetic", "kind_of_order_is_decided_in_this_method": false}, "notes_on_the_results": {"notes": ["The remaining notes are on the crystal's structure and ground state.", "The magnetic order is undecided, since the lowest states are too close to rank with confidence."]}, "run_times": {"this_property": ["Our DFT code, r²SCAN single point with Bader charges (26 atoms, 96 k-points, spin-polarised): 2.4 min on 16 vCPUs (Intel Xeon)."]}}